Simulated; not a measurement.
{"subject": "Diffusion of Cl in place of Si, with one Si vacancy, along the Σ5 (310)[001] symmetric tilt boundary of NiSi2 (fluorite)", "series": ["Vacancies, alone or with a guest, diffusing along the Σ5 (310)[001] symmetric tilt boundary of NiSi2 (fluorite), in which the moving element changes", "Diffusion of Cl in place of Si, with one Si vacancy, along grain boundaries of NiSi2 (fluorite), in which the boundary changes"], "method": "Plane-wave PAW r²SCAN in our DFT code, at a cutoff of 480 eV, with no spin–orbit coupling, zero-point energy, tunnelling or entropy. The periodic cell has 168 sites and one defect, 10.1 Å from its images. Its size is fixed, as are the atoms at its second boundary, 12.3 Å away. The perfect crystal's cell has 96 sites, and meshes that are about as dense. A learned potential proposed the defect's forms and the hops between them, some of several atoms at once, within about 4.5 Å of the boundary. An optimiser of ours then relaxed on r²SCAN's forces the forms that might be lowest, and the forms and saddles of the lowest routes, aiming at 0.03 eV/Å, on 4 k-points and with a Gaussian smearing of 0.25 eV. Those runs had no spin. It passed by those of the host's hops that the potential, corrected by the case's DFT results, put about 0.3 eV or more under their route's top. Hops in which atoms pass from site to site in a ring round the cell, or that take an antisite about half its width from the rest of the defect, were left out. Each relaxed hop was traced from end to end, in steps that move no atom by more than about 1 Å, so a short one may have no points but its ends and its top. No frequencies were calculated. Each energy is a single point on 28 k-points, with a search for lower electronic states, extrapolated from a smearing of 0.15 eV. There the program solves a few k-points and interpolates to the rest, and the search's trials take a coarser mesh. The other methods are such single points on r²SCAN's deciding structures, on 28 k-points, scaled to their own volume of NiSi2: PBEsol (390 eV, lengths × 1.0007) and RPBE (390 eV, lengths × 1.0174). Lengths, charges and moments are r²SCAN's. A route is a chain of hops that carries Cl on without end, at least partly along the named direction, and its migration barrier is its highest point over that defect's lowest form. A guest and its vacancy or extra atom travel together, within about half the cell's width, so routes on which they part are left out. Of the host's atoms only Si was sent from site to site, so forms and routes with antisites weren't sought, though any that turned up count. They could raise or lower the barrier. Each migration barrier counts from the lowest state in its own cell, so where the boundary binds the mover it can have a higher one than the crystal and still carry more.", "known_errors": "In random cases without a gap, a second search, twice as hard and on another potential, changed the easiest direction's value by 0.03 eV on average (2% of the mean value), and by over 0.1 eV in 4 of 32, and the other direction's by 0.02 eV on average (1% of the mean value), and by over 0.1 eV in 3 of 32. In tests, mostly of metals' grain boundaries, a new search in a cell of about twice the area changed the easiest direction's value by 0.15 eV on average (8% of the mean value), and by over 0.1 eV in 7 of 12, and the other direction's by 0.13 eV on average (6% of the mean value), and by over 0.1 eV in 3 of 11. One ordered boundary or interface at 0 K isn't a real one, which is more disordered and has many routes. ", "lab_check": "Too few measurements could be compared to pass or fail our migration barriers in conducting compounds. The mean error of r²SCAN was 1.56 eV for 3 loosely measured activation energies of guests in films of TiN (205% of their size, with all of ours too high). Such measurements disagree widely, and a film may have open gaps between its grains.", "clean_boundary": {"method": "r²SCAN", "crystal": "fluorite", "sigma": 5, "disorientation_deg": 36.87, "energy_J_m2": 0.841, "excess_volume_A": 0.36, "roomiest_hole_radius_A": 2.58, "roomiest_hole_radius_in_the_bulk_A": 2.33, "repeat_in_coincidence_cells": 1, "found_by": "A search of 4,698 trials on interatomic potentials, ranked by the learned PET-MAD, varied the grains' slide, the boundary's number of atoms and its repeat, at the crystal's composition. r²SCAN relaxed the lowest candidates, and this is the lowest of those that ended soundly, or the simplest that ties with it."}, "doubts": ["At the boundary a lone Si vacancy's lowest form has antisites in r²SCAN. Those weren't sought systematically beside the guest, so the pair may be only metastable, and its values don't compare with that vacancy's."], "in_the_perfect_crystal": [{"defect": "Cl in place of Si, with one Si vacancy", "searched": {"PET-MAD": {"starts": 109, "forms": 14, "paths": 148}, "r²SCAN": {"forms": 3, "paths": 3, "further_tops_looked_at": 4}}, "forms": [{"form": "A", "Cl": {"neighbours_A": {"Ni": [2.17, 2.17]}, "next_atom_beyond_those_A": 2.88, "Voronoi_volume_A3": 18.4, "from_the_nearest_Si_site_A": 1.33, "Bader_charge_e": -0.6}, "emptiest_Si_site_before_it_was_emptied": {"neighbours_A": {"Ni": [2.33, 2.33, 2.33, 2.33], "Si": [2.69, 2.69, 2.69, 2.69, 2.69, 2.69]}, "next_atom_beyond_those_A": 3.81, "Voronoi_volume_A3": 14.0}, "nearest_atom_to_that_site_now_A": 1.42, "Cl_to_that_A": 1.42, "over_the_lowest_form_eV": {"r²SCAN": 0.0}}, {"form": "B", "Cl": {"neighbours_A": {"Si": [2.16], "Ni": [2.2, 2.25]}, "next_atom_beyond_those_A": 2.79, "Voronoi_volume_A3": 16.4, "from_the_nearest_Si_site_A": 1.03, "Bader_charge_e": -0.75}, "emptiest_Si_site_before_it_was_emptied": {"neighbours_A": {"Ni": [2.33, 2.33, 2.33, 2.33], "Si": [2.69, 2.69, 2.69, 2.69, 2.69, 2.69]}, "next_atom_beyond_those_A": 3.81, "Voronoi_volume_A3": 14.0}, "nearest_atom_to_that_site_now_A": 2.16, "Cl_to_that_A": 3.05, "over_the_lowest_form_eV": {"r²SCAN": 1.45}}], "main_hops": [{"hop": 1, "between_forms": ["B", "B"], "atoms_that_move_A": [["Cl", 1.16]], "Cl_at_the_top": {"neighbours_A": {"Ni": [2.22, 2.23], "Si": [2.25]}, "next_atom_beyond_those_A": 2.69, "Voronoi_volume_A3": 16.0, "Bader_charge_e": -0.73}, "top_over_its_two_ends_eV": {"r²SCAN": [0.04, 0.04]}, "top_over_the_lowest_form_eV": {"r²SCAN": 1.49}}, {"hop": 2, "between_forms": ["A", "B"], "atoms_that_move_A": [["Si", 2.17]], "Si_at_the_top": {"neighbours_A": {"Ni": [2.15, 2.21], "Cl": [2.28]}, "next_atom_beyond_those_A": 2.75, "Voronoi_volume_A3": 15.7, "Bader_charge_e": 0.81}, "top_over_its_two_ends_eV": {"r²SCAN": [1.8, 0.35]}, "top_over_the_lowest_form_eV": {"r²SCAN": 1.8}}], "lowest_route_in_any_direction": {"hops_in_a_repeat": 14, "repeat_A": 5.39, "highest_hop": 2, "migration_barrier_eV": {"r²SCAN": 1.8, "PBEsol": 1.6, "RPBE": 1.55}}}], "at_the_boundary": [{"defect": "Cl in place of Si, with one Si vacancy", "searched": {"PET-MAD": {"starts": 642, "forms": 354, "paths": 772}, "r²SCAN": {"forms": 38, "paths": 22, "further_tops_looked_at": 22}}, "forms": [{"form": "A", "Cl": {"height_A": 0.67, "neighbours_A": {"Ni": [2.17, 2.35]}, "next_atom_beyond_those_A": 2.85, "Voronoi_volume_A3": 21.6, "from_the_nearest_Si_site_A": 0.77, "Bader_charge_e": -0.6}, "emptiest_Si_site_before_it_was_emptied": {"height_A": 0.97, "neighbours_A": {"Ni": [2.32, 2.33, 2.34], "Si": [2.41, 2.52, 2.63, 2.64, 2.76, 2.89]}, "next_atom_beyond_those_A": 3.64, "Voronoi_volume_A3": 14.8}, "nearest_atom_to_that_site_now_A": 1.82, "Cl_to_that_A": 1.82, "host_atoms_well_off_their_sites": 1, "over_the_lowest_form_eV": {"r²SCAN": 0.0}}, {"form": "B", "Cl": {"height_A": 0.37, "neighbours_A": {"Ni": [2.25, 2.44], "Si": [2.29]}, "next_atom_beyond_those_A": 3.07, "Voronoi_volume_A3": 20.5, "from_the_nearest_Si_site_A": 1.24, "Bader_charge_e": -0.68}, "emptiest_Si_site_before_it_was_emptied": {"height_A": 0.09, "neighbours_A": {"Ni": [2.19], "Si": [2.37, 2.38, 2.41, 2.48]}, "next_atom_beyond_those_A": 3.05, "Voronoi_volume_A3": 16.1}, "nearest_atom_to_that_site_now_A": 1.99, "Cl_to_that_A": 1.99, "over_the_lowest_form_eV": {"r²SCAN": 0.69}}, {"form": "C", "Cl": {"height_A": 0.04, "neighbours_A": {"Ni": [2.2, 2.29]}, "next_atom_beyond_those_A": 2.63, "Voronoi_volume_A3": 20.2, "from_the_nearest_Si_site_A": 1.21, "Bader_charge_e": -0.58}, "emptiest_Si_site_before_it_was_emptied": {"height_A": 1.84, "neighbours_A": {"Ni": [2.33, 2.33, 2.34], "Si": [2.38, 2.61, 2.62, 2.69, 2.78]}, "next_atom_beyond_those_A": 3.02, "Voronoi_volume_A3": 15.1}, "nearest_atom_to_that_site_now_A": 2.12, "Cl_to_that_A": 2.12, "host_atoms_well_off_their_sites": 3, "over_the_lowest_form_eV": {"r²SCAN": 0.8}}, {"form": "D", "Cl": {"height_A": 0.82, "neighbours_A": {"Ni": [2.18, 2.18, 2.32]}, "next_atom_beyond_those_A": 2.98, "Voronoi_volume_A3": 18.5, "from_the_nearest_Si_site_A": 1.67, "Bader_charge_e": -0.57}, "emptiest_Si_site_before_it_was_emptied": {"height_A": 1.1, "neighbours_A": {"Ni": [2.34, 2.35, 2.39, 2.42], "Si": [2.47, 2.53, 2.78, 2.92]}, "next_atom_beyond_those_A": 3.05, "Voronoi_volume_A3": 15.5}, "nearest_atom_to_that_site_now_A": 1.85, "Cl_to_that_A": 2.33, "host_atoms_well_off_their_sites": 1, "over_the_lowest_form_eV": {"r²SCAN": 1.05}}, {"form": "E", "Cl": {"height_A": 0.81, "neighbours_A": {"Ni": [2.32, 2.45]}, "next_atom_beyond_those_A": 2.74, "Voronoi_volume_A3": 20.0, "from_the_nearest_Si_site_A": 1.18, "Bader_charge_e": -0.59}, "emptiest_Si_site_before_it_was_emptied": {"height_A": 1.16, "neighbours_A": {"Ni": [2.29, 2.35, 2.35], "Si": [2.47, 2.52, 2.66, 2.71]}, "next_atom_beyond_those_A": 2.92, "Voronoi_volume_A3": 16.0}, "nearest_atom_to_that_site_now_A": 1.83, "Cl_to_that_A": 1.83, "over_the_lowest_form_eV": {"r²SCAN": 1.09}}, {"form": "F", "Cl": {"height_A": 0.47, "neighbours_A": {"Ni": [2.21]}, "next_atom_beyond_those_A": 2.66, "Voronoi_volume_A3": 21.4, "from_the_nearest_Si_site_A": 1.16, "Bader_charge_e": -0.59}, "emptiest_Si_site_before_it_was_emptied": {"height_A": 1.1, "neighbours_A": {"Ni": [2.34, 2.35, 2.39, 2.42], "Si": [2.47, 2.53, 2.78, 2.92]}, "next_atom_beyond_those_A": 3.05, "Voronoi_volume_A3": 15.5}, "nearest_atom_to_that_site_now_A": 2.23, "Cl_to_that_A": 2.23, "host_atoms_well_off_their_sites": 1, "over_the_lowest_form_eV": {"r²SCAN": 1.5}}, {"form": "G", "Cl": {"height_A": 0.01, "neighbours_A": {"Ni": [2.24, 2.29], "Si": [2.29]}, "next_atom_beyond_those_A": 2.81, "Voronoi_volume_A3": 19.0, "from_the_nearest_Si_site_A": 1.21, "Bader_charge_e": -0.68}, "emptiest_Si_site_before_it_was_emptied": {"height_A": 2.48, "neighbours_A": {"Ni": [2.33, 2.41, 2.42, 2.43, 2.46], "Si": [2.62, 2.67, 2.73, 2.78, 2.83]}, "next_atom_beyond_those_A": 3.51, "Voronoi_volume_A3": 14.2}, "nearest_atom_to_that_site_now_A": 2.16, "Cl_to_that_A": 2.88, "host_atoms_well_off_their_sites": 3, "over_the_lowest_form_eV": {"r²SCAN": 2.05}}], "main_hops": [{"hop": 1, "between_forms": ["F", "E"], "atoms_that_move_A": [["Si", 1.89], ["Cl", 1.18]], "Cl_at_the_top": {"height_A": 0.7, "neighbours_A": {"Ni": [2.26, 2.67], "Si": [2.84, 2.85]}, "next_atom_beyond_those_A": 3.12, "Voronoi_volume_A3": 20.7, "Bader_charge_e": -0.6}, "top_over_its_two_ends_eV": {"r²SCAN": [0.1, 0.51]}, "top_over_the_lowest_form_eV": {"r²SCAN": 1.6}}, {"hop": 2, "between_forms": ["one that isn't listed", "one that isn't listed"], "atoms_that_move_A": [["Si", 2.97], ["Si", 1.07], ["Si", 0.93], ["Ni", 0.87]], "Si_at_the_top": {"height_A": 0.84, "neighbours_A": {"Cl": [2.14], "Si": [2.28, 2.35, 2.43]}, "next_atom_beyond_those_A": 2.84, "Voronoi_volume_A3": 16.5, "Bader_charge_e": 0.22}, "top_over_the_lowest_form_eV": {"r²SCAN": 1.69}}, {"hop": 3, "between_forms": ["one that isn't listed", "one that isn't listed"], "atoms_that_move_A": [["Si", 2.69], ["Ni", 1.07]], "Si_at_the_top": {"height_A": 2.06, "neighbours_A": {"Ni": [2.16, 2.17]}, "next_atom_beyond_those_A": 2.58, "Voronoi_volume_A3": 17.4, "Bader_charge_e": 0.68}, "top_over_the_lowest_form_eV": {"r²SCAN": 1.72}}, {"hop": 4, "between_forms": ["F", "B"], "atoms_that_move_A": [["Si", 2.23], ["Cl", 0.83]], "Cl_at_the_top": {"height_A": 0.58, "neighbours_A": {"Ni": [2.22], "Si": [2.23]}, "next_atom_beyond_those_A": 2.89, "Voronoi_volume_A3": 20.6, "Bader_charge_e": -0.71}, "top_over_its_two_ends_eV": {"r²SCAN": [0.25, 1.05]}, "top_over_the_lowest_form_eV": {"r²SCAN": 1.74}}, {"hop": 5, "between_forms": ["D", "G"], "atoms_that_move_A": [["Cl", 1.9], ["Si", 1.07], ["Si", 0.91]], "Cl_at_the_top": {"height_A": 0.07, "neighbours_A": {"Ni": [2.14, 2.15], "Si": [2.37]}, "next_atom_beyond_those_A": 2.91, "Voronoi_volume_A3": 18.7, "Bader_charge_e": -0.65}, "top_over_its_two_ends_eV": {"r²SCAN": [1.23, 0.23]}, "top_over_the_lowest_form_eV": {"r²SCAN": 2.28}}, {"hop": 6, "between_forms": ["G", "C"], "atoms_that_move_A": [["Si", 2.08]], "Si_at_the_top": {"height_A": 2.37, "neighbours_A": {"Ni": [2.2, 2.23], "Cl": [2.35]}, "next_atom_beyond_those_A": 2.66, "Voronoi_volume_A3": 17.2, "Bader_charge_e": 0.69}, "top_over_its_two_ends_eV": {"r²SCAN": [0.28, 1.53]}, "top_over_the_lowest_form_eV": {"r²SCAN": 2.32}}], "lowest_route_along_[001]": {"hops_in_a_repeat": 10, "repeat_A": {"[001]": 5.39, "[1-30]": 0.0}, "highest_hop": 4, "migration_barrier_eV": {"r²SCAN": 1.74, "PBEsol": 1.41, "RPBE": 1.56}}, "lowest_route_along_[1-30]": {"hops_in_a_repeat": 21, "repeat_A": {"[001]": 0.0, "[1-30]": 8.52}, "highest_hop": 6, "migration_barrier_eV": {"r²SCAN": 2.32, "PBEsol": 2.01, "RPBE": 2.03}}}], "result": {"in the perfect crystal": {"migration_barrier_eV": {"r²SCAN": 1.8, "PBEsol": 1.6, "RPBE": 1.55}}, "along [001]": {"migration_barrier_eV": {"r²SCAN": 1.74, "PBEsol": 1.41, "RPBE": 1.56}}, "along [1-30]": {"migration_barrier_eV": {"r²SCAN": 2.32, "PBEsol": 2.01, "RPBE": 2.03}}, "easiest_direction_less_the_perfect_crystal_eV": {"r²SCAN": -0.05, "PBEsol": -0.19, "RPBE": 0.01}, "with_the_segregation_energy_counted": {"about": "That difference plus the segregation energy is the change in the activation energy of the flux that this defect carries, while it's dilute and in equilibrium with the perfect crystal. A strongly bound one soon fills its sites, and then gains less. Another defect may carry more."}, "second_code": "On the same structures and the relaxations' k-points, r²SCAN gives the easiest route a migration barrier of 1.76 eV in our DFT code and 1.77 eV in VASP, 1% apart.", "log10_rates": {"about": "The common logarithm of (kT/h) exp(−E/kT), per second, with that migration barrier as E. The prefactor is assumed, and entropies and correlation are left out, so it may be off by a few powers of ten. It's for a defect that is already there.", "at_100_C": {"easiest direction": {"r²SCAN": -10.6, "PBEsol": -6.2, "RPBE": -8.2, "spread": 4.4}, "perfect crystal": {"r²SCAN": -11.4, "PBEsol": -8.7, "RPBE": -8.0, "spread": 3.4}}, "at_400_C": {"easiest direction": {"r²SCAN": 0.1, "PBEsol": 2.6, "RPBE": 1.5, "spread": 2.5}, "perfect crystal": {"r²SCAN": -0.3, "PBEsol": 1.2, "RPBE": 1.5, "spread": 1.8}}}}, "structures": {"of": "Cl in place of Si, with one Si vacancy, at the boundary, relaxed in r²SCAN", "cell_A": [[5.3861, 8.5162, 0.0], [-5.3861, 8.5162, 0.0], [0.0, 0.0, 24.5604]], "boundary_at_z_A": 12.28, "symbols": "Ni Ni Ni Ni Ni Ni Ni Ni Ni Ni Si Si Si Si Si Si Si Si Si Si Si Si Si Si Si Si Ni Ni Ni Ni Ni Ni Ni Ni Ni Ni Ni Ni Ni Ni Ni Ni Ni Ni Ni Ni Ni Ni Ni Ni Ni Ni Ni Ni Ni Ni Ni Ni Ni Ni Ni Ni Ni Ni Ni Ni Ni Ni Ni Ni Ni Ni Si Si Si Si Si Si Si Si Si Si Si Si Si Si Si Si Si Si Si Si Si Si Si Si Si Si Si Si Si Si Si Si Si Si Si Si Si Si Si Si Si Si Si Si Si Si Si Si Si Si Si Si Si Si Si Si Si Si Si Si Si Si Si Si Si Si Si Si Si Si Si Si Si Si Si Si Si Si Si Si Si Si Si Si Si Si Si Si Si Si Si Si Si Si Cl", "lowest_form_A": [[2.83, 5.17, 0.98], [0.07, 2.16, 1.95], [5.24, 6.17, 22.59], [2.83, 0.36, 23.68], [1.24, 7.05, 24.38], [2.83, 13.69, 0.98], [0.07, 10.68, 1.95], [5.24, 14.68, 22.59], [2.83, 8.87, 23.68], [1.24, 15.56, 24.38], [1.49, 0.48, 1.1], [3.96, 0.62, 1.16], [1.39, 1.93, 22.72], [4.0, 2.03, 22.74], [3.91, 4.52, 23.6], [1.41, 4.79, 23.68], [4.14, 7.03, 24.36], [0.13, 2.95, 24.47], [1.49, 9.0, 1.1], [3.96, 9.14, 1.16], [1.39, 10.44, 22.72], [4.0, 10.54, 22.74], [3.91, 13.04, 23.6], [1.41, 13.3, 23.68], [4.14, 15.54, 24.36], [0.13, 11.46, 24.47], [2.79, 8.31, 3.03], [0.11, 5.73, 3.65], [2.8, 3.22, 4.51], [0.12, 0.64, 5.41], [2.8, 6.57, 6.3], [0.1, 4.04, 6.98], [2.84, 1.45, 7.9], [0.06, 7.42, 8.76], [2.8, 4.84, 9.5], [0.06, 2.28, 10.27], [2.62, 8.13, 11.38], [5.1, 0.95, 12.63], [2.47, 3.36, 13.55], [5.28, 6.34, 14.18], [2.6, 0.15, 15.34], [5.29, 2.81, 15.97], [2.6, 5.33, 16.82], [5.24, 7.86, 17.7], [2.62, 1.95, 18.55], [5.3, 4.49, 19.29], [2.57, 7.08, 20.23], [5.34, 1.12, 21.06], [2.61, 3.7, 21.84], [2.79, 16.84, 3.02], [0.1, 14.24, 3.65], [2.8, 11.73, 4.48], [0.12, 9.15, 5.42], [2.8, 15.08, 6.24], [0.14, 12.55, 6.97], [2.82, 9.99, 7.92], [0.14, 15.97, 8.75], [2.81, 13.42, 9.57], [0.27, 10.82, 10.33], [2.76, 16.91, 11.46], [4.09, 10.01, 12.1], [2.63, 11.9, 13.31], [5.31, 14.72, 14.25], [2.52, 8.73, 15.24], [5.26, 11.22, 16.0], [2.6, 13.8, 16.77], [5.28, 16.4, 17.7], [2.6, 10.45, 18.56], [5.29, 13.01, 19.27], [2.57, 15.6, 20.2], [5.34, 9.64, 21.05], [2.61, 12.22, 21.84], [1.45, 6.65, 2.03], [4.09, 6.66, 2.14], [4.11, 4.0, 2.64], [1.48, 4.0, 2.64], [1.43, 1.52, 3.69], [4.15, 1.51, 3.72], [1.43, 7.42, 4.6], [4.16, 7.44, 4.63], [1.46, 4.89, 5.33], [4.14, 4.89, 5.33], [4.15, 2.34, 6.22], [1.48, 2.34, 6.23], [4.16, 8.3, 7.11], [1.45, 8.28, 7.11], [4.2, 5.7, 7.93], [1.41, 5.7, 7.94], [1.44, 3.16, 8.73], [4.22, 3.15, 8.73], [1.51, 0.66, 9.63], [4.17, 0.7, 9.8], [4.05, 6.61, 10.37], [1.42, 6.46, 10.46], [1.11, 1.53, 12.13], [5.44, 5.74, 12.05], [3.82, 8.01, 13.37], [1.28, 7.88, 13.37], [3.92, 1.82, 14.34], [1.27, 1.79, 14.47], [1.23, 4.47, 15.08], [3.91, 4.51, 14.97], [3.93, 7.02, 15.92], [1.22, 6.99, 15.96], [3.97, 1.09, 16.86], [1.23, 1.03, 16.93], [3.94, 3.65, 17.62], [1.26, 3.62, 17.61], [1.26, 6.21, 18.51], [3.91, 6.18, 18.52], [1.24, 0.24, 19.37], [3.96, 0.24, 19.39], [1.26, 2.83, 20.2], [3.98, 2.81, 20.2], [3.94, 5.36, 20.98], [1.24, 5.35, 21.0], [3.97, 7.94, 21.88], [1.3, 7.91, 22.09], [1.44, 15.17, 2.03], [4.1, 15.18, 2.14], [4.11, 12.51, 2.63], [1.48, 12.52, 2.64], [1.43, 10.02, 3.68], [4.15, 10.02, 3.71], [1.42, 15.94, 4.58], [4.17, 15.96, 4.62], [1.47, 13.4, 5.31], [4.13, 13.4, 5.31], [4.13, 10.85, 6.2], [1.49, 10.85, 6.19], [4.14, 16.8, 7.09], [1.48, 16.82, 7.08], [4.16, 14.23, 7.91], [1.44, 14.24, 7.91], [1.48, 11.74, 8.7], [4.15, 11.74, 8.72], [1.47, 9.05, 9.58], [4.08, 9.08, 9.75], [4.05, 15.22, 10.49], [1.56, 15.23, 10.46], [1.5, 12.58, 11.31], [4.04, 12.29, 11.39], [1.73, 10.21, 11.91], [5.36, 14.06, 12.1], [3.85, 16.34, 13.48], [1.41, 16.44, 13.39], [3.93, 10.36, 14.33], [1.14, 10.38, 14.29], [1.27, 13.01, 14.89], [3.92, 12.96, 14.96], [3.97, 15.48, 15.97], [1.2, 15.49, 15.98], [3.91, 9.56, 16.86], [1.22, 9.6, 16.88], [3.92, 12.13, 17.62], [1.26, 12.14, 17.62], [1.26, 14.7, 18.48], [3.91, 14.7, 18.48], [1.25, 8.75, 19.38], [3.95, 8.75, 19.4], [1.26, 11.34, 20.2], [3.98, 11.33, 20.2], [3.94, 13.88, 20.97], [1.24, 13.87, 21.0], [3.96, 16.45, 21.87], [1.31, 16.42, 22.08], [3.27, 3.94, 11.61]], "top_of_the_easiest_route_A": [[2.83, 5.17, 0.98], [0.07, 2.16, 1.95], [5.24, 6.17, 22.59], [2.83, 0.36, 23.68], [1.24, 7.05, 24.38], [2.83, 13.69, 0.98], [0.07, 10.68, 1.95], [5.24, 14.68, 22.59], [2.83, 8.87, 23.68], [1.24, 15.56, 24.38], [1.49, 0.48, 1.1], [3.96, 0.62, 1.16], [1.39, 1.93, 22.72], [4.0, 2.03, 22.74], [3.91, 4.52, 23.6], [1.41, 4.79, 23.68], [4.14, 7.03, 24.36], [0.13, 2.95, 24.47], [1.49, 9.0, 1.1], [3.96, 9.14, 1.16], [1.39, 10.44, 22.72], [4.0, 10.54, 22.74], [3.91, 13.04, 23.6], [1.41, 13.3, 23.68], [4.14, 15.54, 24.36], [0.13, 11.46, 24.47], [2.78, 8.31, 3.02], [0.09, 5.71, 3.64], [2.78, 3.2, 4.5], [0.11, 0.62, 5.42], [2.74, 6.56, 6.25], [0.09, 4.0, 7.0], [2.84, 1.41, 7.94], [0.04, 7.33, 8.88], [2.88, 4.79, 9.49], [0.2, 2.46, 10.35], [2.82, 8.2, 11.26], [3.8, 1.62, 11.96], [2.51, 3.44, 13.29], [5.32, 6.35, 14.23], [2.59, 0.26, 15.3], [5.32, 2.84, 15.91], [2.62, 5.3, 16.8], [5.29, 7.86, 17.72], [2.65, 1.96, 18.54], [5.3, 4.48, 19.3], [2.58, 7.08, 20.2], [5.35, 1.12, 21.07], [2.61, 3.7, 21.84], [2.78, 16.83, 3.02], [0.08, 14.24, 3.65], [2.79, 11.72, 4.48], [0.1, 9.12, 5.46], [2.79, 15.07, 6.24], [0.1, 12.53, 6.97], [2.79, 9.95, 7.9], [0.06, 15.94, 8.7], [2.74, 13.31, 9.52], [0.2, 10.83, 10.38], [2.48, 16.6, 11.36], [4.11, 10.14, 12.09], [2.71, 12.03, 13.28], [5.18, 14.64, 14.45], [2.61, 8.76, 15.3], [5.3, 11.24, 16.01], [2.6, 13.82, 16.82], [5.29, 16.44, 17.74], [2.62, 10.48, 18.55], [5.31, 13.02, 19.28], [2.58, 15.6, 20.21], [5.35, 9.65, 21.04], [2.62, 12.22, 21.84], [1.44, 6.65, 2.03], [4.09, 6.66, 2.14], [4.09, 3.99, 2.63], [1.47, 3.99, 2.64], [1.42, 1.5, 3.68], [4.14, 1.5, 3.73], [1.4, 7.41, 4.57], [4.14, 7.44, 4.62], [1.43, 4.86, 5.32], [4.11, 4.87, 5.32], [4.12, 2.31, 6.21], [1.48, 2.31, 6.22], [4.11, 8.27, 7.08], [1.41, 8.24, 7.16], [4.15, 5.69, 7.86], [1.43, 5.68, 7.94], [1.5, 3.17, 8.7], [4.2, 3.11, 8.73], [1.4, 0.6, 9.58], [4.08, 0.59, 9.85], [4.08, 6.56, 10.38], [1.51, 6.47, 10.49], [1.4, 4.25, 11.38], [3.94, 3.78, 11.38], [1.44, 1.58, 12.03], [5.29, 5.54, 12.19], [3.83, 8.07, 13.36], [3.95, 1.87, 14.25], [1.25, 1.86, 14.39], [1.28, 4.47, 14.98], [3.92, 4.51, 14.92], [3.94, 7.03, 15.93], [1.26, 7.03, 15.98], [4.0, 1.12, 16.82], [1.24, 1.06, 16.93], [3.97, 3.65, 17.6], [1.28, 3.63, 17.61], [1.28, 6.22, 18.47], [3.94, 6.18, 18.5], [1.27, 0.25, 19.38], [3.97, 0.26, 19.41], [1.27, 2.84, 20.19], [3.98, 2.82, 20.21], [3.94, 5.36, 20.97], [1.25, 5.36, 20.99], [3.97, 7.95, 21.88], [1.31, 7.9, 22.08], [1.44, 15.16, 2.03], [4.09, 15.18, 2.14], [4.1, 12.5, 2.62], [1.47, 12.52, 2.63], [1.41, 10.01, 3.7], [4.15, 10.02, 3.71], [1.42, 15.93, 4.58], [4.16, 15.95, 4.62], [1.45, 13.38, 5.3], [4.13, 13.38, 5.31], [4.11, 10.83, 6.2], [1.47, 10.83, 6.19], [4.14, 16.74, 7.16], [1.46, 16.79, 7.08], [4.12, 14.18, 7.9], [1.41, 14.21, 7.87], [1.42, 11.64, 8.69], [4.14, 11.66, 8.72], [1.44, 9.05, 9.63], [4.16, 9.21, 9.73], [3.99, 14.96, 10.5], [1.34, 14.98, 10.37], [1.5, 12.52, 11.32], [4.08, 12.51, 11.38], [1.7, 10.15, 12.02], [3.62, 15.29, 12.9], [1.42, 16.46, 13.45], [3.95, 10.39, 14.33], [1.26, 10.38, 14.31], [1.31, 13.04, 14.92], [3.92, 12.93, 15.07], [3.93, 15.58, 16.02], [1.26, 15.54, 15.98], [3.96, 9.57, 16.89], [1.24, 9.61, 16.87], [3.95, 12.15, 17.63], [1.26, 12.15, 17.61], [1.26, 14.7, 18.51], [3.93, 14.73, 18.49], [1.26, 8.77, 19.39], [3.96, 8.76, 19.39], [1.27, 11.34, 20.21], [3.99, 11.35, 20.2], [3.95, 13.88, 20.97], [1.25, 13.87, 21.0], [3.97, 16.46, 21.88], [1.31, 16.42, 22.08], [0.31, 7.58, 12.86]]}, "run_times": ["search for forms and paths on the learned potential PET-MAD (167 atoms): 8,694 s on 16 vCPUs (Intel Xeon).", "r²SCAN relaxations of forms, paths and saddles in our DFT code, 78 runs (95 to 167 atoms): 44 to 1,623 s each on 8 vCPUs (AMD EPYC, AMD EPYC 9755, Intel Xeon).", "search for forms and paths on the learned potential PET-MAD, 14 runs (95 to 167 atoms): 4 to 2,063 s each on 8 vCPUs (AMD EPYC, Intel Xeon).", "r²SCAN single point, with a search for lower electronic states, in our DFT code, 13 runs (167 atoms): 32 to 41 s each on one H100.", "PBEsol stresses of the perfect crystal, for its lattice, in our DFT code (3 atoms): 6 s on 16 vCPUs (AMD EPYC).", "PBEsol single point, with a search for lower electronic states, in our DFT code, 6 runs (167 to 168 atoms): 20 to 33 s each on one H100.", "RPBE stresses of the perfect crystal, for its lattice, in our DFT code (3 atoms): 6 s on 16 vCPUs (AMD EPYC).", "RPBE single point, with a search for lower electronic states, in our DFT code, 6 runs (167 to 168 atoms): 21 to 29 s each on one H100.", "r²SCAN single point, with a search for lower electronic states, in our DFT code (168 atoms): 42 s on one H200.", "r²SCAN single point, with a search for lower electronic states, in our DFT code, 5 runs (95 to 96 atoms): 432 to 488 s each on 8 vCPUs (AMD EPYC, AMD EPYC 9755).", "PBEsol single point, with a search for lower electronic states, in our DFT code, 3 runs (95 to 96 atoms): 179 to 218 s each on 8 vCPUs (AMD EPYC, AMD EPYC 9755).", "RPBE single point, with a search for lower electronic states, in our DFT code, 3 runs (95 to 96 atoms): 232 to 262 s each on 8 vCPUs (AMD EPYC, AMD EPYC 9755)."]}